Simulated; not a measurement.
{"material": "Ni2HfAl", "structure_type": "Heusler", "space_group": "Fm-3m (225)", "method": "Plane-wave PAW DFT, on a perfect, fully ordered crystal. r²SCAN, PBEsol and RPBE each relaxed it at 0 K within its space group, and searched its primitive cell for a lower electronic or magnetic state. Each keeps its own lattice. The main method is r²SCAN, whose lattice and moments any further method takes, with no such search. Spin–orbit coupling is left out unless it's named. The values are thermal means at 295 K over the interpolated bands' Fermi surface, of both spins. ρλ is the resistivity times the mean free path if every state has the same path, and at equal specularity and reflection a lower one usually means that walls and grain boundaries cost less. Its mean is that of the mean conductivity. The ballistic conductance is per area of the named plane. Sheets are counted in the double-zone scheme where the space group sticks bands together. A separate HSE06 run did search for a lower state, and the doubts give its result. These values have no lab check of their own.", "conventional_cell_by_method": {"r²SCAN": {"a_A": 6.0422}, "PBEsol": {"a_A": 6.0226}, "RPBE": {"a_A": 6.1457}}, "primitive_cell_in_r²SCAN": {"vectors_A": [[0.0, 3.0211, 3.0211], [3.0211, 0.0, 3.0211], [3.0211, 3.0211, 0.0]], "fractional_sites": [["Hf", 0.5, 0.5, 0.5], ["Al", 0.0, 0.0, 0.0], ["Ni", 0.75, 0.75, 0.75], ["Ni", 0.25, 0.25, 0.25]]}, "doubts": ["Some of these results are doubtful; see the notes after them."], "by_method": {"r²SCAN": {"rho_lambda_1e-16_ohm_m2": 9.46, "ballistic_conductance_1e15_S_m2": {"(001)": 0.693, "(110)": 0.792, "(111)": 0.856, "mean over all planes": 0.793}, "area_of_both_spins_per_A2": 32.3, "mean_speed_1e5_m_s": 4.38, "states_per_eV_and_atom": 0.666}, "PBEsol": {"rho_lambda_1e-16_ohm_m2": 9.29, "ballistic_conductance_1e15_S_m2": {"(001)": 0.707, "(110)": 0.806, "(111)": 0.873, "mean over all planes": 0.808}, "area_of_both_spins_per_A2": 32.9, "mean_speed_1e5_m_s": 4.27, "states_per_eV_and_atom": 0.695}, "RPBE": {"rho_lambda_1e-16_ohm_m2": 9.67, "ballistic_conductance_1e15_S_m2": {"(001)": 0.68, "(110)": 0.775, "(111)": 0.838, "mean over all planes": 0.776}, "area_of_both_spins_per_A2": 31.6, "mean_speed_1e5_m_s": 4.18, "states_per_eV_and_atom": 0.721}, "r²SCAN with spin–orbit coupling": {"rho_lambda_1e-16_ohm_m2": 9.86, "ballistic_conductance_1e15_S_m2": {"(001)": 0.664, "(110)": 0.762, "(111)": 0.821, "mean over all planes": 0.761}, "area_of_both_spins_per_A2": 31.0, "mean_speed_1e5_m_s": 4.31, "states_per_eV_and_atom": 0.663}, "LAK": {"rho_lambda_1e-16_ohm_m2": 9.76, "ballistic_conductance_1e15_S_m2": {"(001)": 0.671, "(110)": 0.77, "(111)": 0.83, "mean over all planes": 0.768}, "area_of_both_spins_per_A2": 31.3, "mean_speed_1e5_m_s": 4.21, "states_per_eV_and_atom": 0.668}, "TASK": {"rho_lambda_1e-16_ohm_m2": 9.42, "ballistic_conductance_1e15_S_m2": {"(001)": 0.693, "(110)": 0.797, "(111)": 0.862, "mean over all planes": 0.797}, "area_of_both_spins_per_A2": 32.5, "mean_speed_1e5_m_s": 4.74, "states_per_eV_and_atom": 0.616}, "HSE06": {"rho_lambda_1e-16_ohm_m2": 10.0, "ballistic_conductance_1e15_S_m2": {"(001)": 0.659, "(110)": 0.749, "(111)": 0.805, "mean over all planes": 0.747}, "area_of_both_spins_per_A2": 30.5, "mean_speed_1e5_m_s": 5.38, "states_per_eV_and_atom": 0.514}}, "mean_rho_lambda": {"range_across_methods_as_percent_of_their_mean": 7.8, "over_copper's_in_the_same_functional": {"r²SCAN": 1.44, "PBEsol": 1.42, "RPBE": 1.4, "r²SCAN with spin–orbit coupling": 1.5, "LAK": 1.48, "TASK": 1.43, "HSE06": 1.52}}, "sheets_in_r²SCAN_at_0_K_with_at_least_1_percent_of_the_area": [{"copies": 1, "form": "open", "percent_of_the_area": 72.0, "mean_speed_1e5_m_s": 4.48}, {"copies": 3, "form": "closed, around electrons", "percent_of_the_area": 13.0, "mean_speed_1e5_m_s": 4.88}, {"copies": 4, "form": "closed, around holes", "percent_of_the_area": 15.0, "mean_speed_1e5_m_s": 3.28}], "percent_of_the_projected_states_within_0.1_eV_of_the_Fermi_level_in_r²SCAN": {"Hf s": 1, "Hf d": 27, "Al s": 1, "Al p": 14, "Ni s": 4, "Ni p": 2, "Ni d": 52}, "notes_on_the_results": {"doubts": ["In HSE06 the program warned of a possible lower state, with a gap or unpaired spins, though true metals can get that warning too. A search of the primitive cell found one 31 meV an atom lower, with moments of up to 0.68 µB and a lower symmetry than the crystal's. All other HSE06 values here are of the higher state. In HSE06 the lower one's mean ρλ is 17.5e-16 Ω m², or 1.74 times the higher one's. Hybrids tend to overstate metals' magnetism, and no finer mesh was tried, so the real crystal may have no such state."]}, "run_times": ["r²SCAN relaxation of the crystal, with a search for lower electronic states, in the DFT code (4 atoms): 31 s on 32 vCPUs (AMD EPYC).", "PBEsol relaxation of the crystal, with a search for lower electronic states, in the DFT code (4 atoms): 34 s on 32 vCPUs (AMD EPYC).", "RPBE relaxation of the crystal, with a search for lower electronic states, in the DFT code (4 atoms): 29 s on 32 vCPUs (AMD EPYC).", "r²SCAN Fermi surface, in the DFT code (4 atoms): 13 s on 16 vCPUs (AMD EPYC).", "PBEsol Fermi surface, in the DFT code (4 atoms): 8 s on 16 vCPUs (AMD EPYC).", "RPBE Fermi surface, in the DFT code (4 atoms): 8 s on 16 vCPUs (AMD EPYC).", "r²SCAN with spin–orbit coupling Fermi surface, in the DFT code (4 atoms): 80 s on 16 vCPUs (Intel Xeon).", "LAK Fermi surface, in the DFT code (4 atoms): 10 s on 16 vCPUs (AMD EPYC).", "TASK Fermi surface, in the DFT code (4 atoms): 10 s on 16 vCPUs (AMD EPYC).", "HSE06 Fermi surface, in the DFT code (4 atoms): 23 s on 16 vCPUs (AMD EPYC).", "HSE06 Fermi surface after a search for lower electronic states, in the DFT code (4 atoms): 504 s on 16 vCPUs (AMD EPYC)."]}